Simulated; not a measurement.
{"material": "amorphous Si₅₆Y₄₄ oxynitride with 16% N", "family": "silicate, aluminate and oxynitride glasses", "design": {"Al": 0, "Mg": 0, "Sr": 0, "La": 0, "Y": 44, "Sc": 0, "Ta": 0, "Ti": 0, "nitrogen": 16}, "nominal_atomic_percent": {"Si": 21.15, "Y": 16.61, "O": 52.28, "N": 9.96}, "method": "One small cell of this glass, which a learned potential quenched from the melt. r²SCAN in the DFT code relaxed the atoms without spin, in a cell whose volume the potential had set, and HSE06 was run on the result. A gap lies between a cell's highest filled and lowest empty levels at Γ, so tail and defect states count. The formation energy is from the elements' crystals and O₂ and N₂ molecules, with no correction. The quench is many orders of magnitude faster than any real melt's, and the glass has no hydrogen or pores, so a deposited film may be denser or lighter. This composition may crystallise, unmix or lose nitrogen when it is really melted.", "check_against_measurements": "None of these values has been checked against measurements.", "atoms_in_the_cell": {"N": 8, "O": 43, "Si": 17, "Y": 14}, "shows_crystalline_order": false, "formation_energy_ev_per_atom": -3.015, "r2scan_gap_ev": 3.959, "hse06_gap_ev": 4.896, "relaxation": {"converged": true, "steps": 7, "energy_change_ev": -0.135, "largest_force_left_ev_per_angstrom": 0.048}, "structure_from_the_learned_potential": {"cubic_cell_side_angstrom": 10.291, "positions_angstrom": {"N": [[0.457, 2.079, 6.432], [5.472, 1.231, 1.054], [0.812, 8.905, 5.126], [3.739, 1.532, 3.392], [8.26, 6.563, 5.191], [6.595, 6.901, 0.316], [1.91, 7.766, 9.915], [3.565, 7.317, 4.858]], "O": [[8.769, 8.64, 6.841], [6.058, 7.04, 3.482], [3.851, 4.974, 3.438], [7.033, 6.945, 7.792], [0.42, 6.875, 6.879], [9.066, 0.613, 4.922], [7.945, 1.452, 0.04], [3.633, 3.235, 1.181], [2.102, 8.623, 2.818], [4.992, 9.334, 3.588], [6.531, 9.795, 8.694], [9.109, 2.314, 2.595], [4.558, 7.511, 9.084], [8.159, 1.26, 7.248], [3.6, 6.104, 0.942], [6.964, 3.665, 0.424], [4.026, 0.293, 5.751], [7.424, 4.967, 3.132], [1.02, 1.098, 3.801], [6.194, 8.348, 5.747], [0.723, 9.3, 7.94], [9.594, 9.702, 2.801], [5.164, 5.326, 5.759], [5.48, 5.126, 9.021], [8.47, 7.239, 2.374], [8.488, 3.25, 5.467], [4.845, 2.724, 6.17], [1.195, 6.395, 3.858], [0.177, 2.302, 9.293], [1.061, 2.67, 1.551], [7.258, 9.302, 1.216], [2.651, 4.648, 5.808], [6.302, 1.053, 4.54], [5.624, 2.237, 8.805], [0.788, 10.127, 0.114], [3.133, 10.155, 9.307], [0.14, 4.396, 7.715], [2.398, 2.755, 8.134], [2.66, 5.553, 8.786], [9.123, 7.994, 10.185], [0.908, 3.658, 3.878], [5.779, 3.153, 2.763], [0.271, 5.214, 0.686]], "Si": [[4.728, 0.514, 4.289], [6.428, 2.18, 10.224], [0.391, 2.392, 3.002], [1.721, 9.324, 9.316], [7.64, 6.474, 3.622], [9.109, 1.847, 6.056], [0.136, 8.43, 6.63], [6.037, 6.616, 9.049], [0.75, 2.885, 7.87], [7.833, 7.803, 0.928], [5.143, 7.981, 4.486], [3.241, 6.707, 9.769], [4.581, 2.246, 2.131], [7.542, 7.56, 6.359], [0.026, 10.125, 4.183], [3.75, 5.552, 4.958], [1.987, 7.813, 4.195]], "Y": [[9.211, 3.354, 0.576], [5.583, 5.089, 1.571], [6.409, 3.64, 4.767], [5.863, 0.859, 7.045], [10.285, 5.066, 5.489], [0.449, 8.27, 1.543], [2.275, 1.797, 10.207], [8.69, 10.156, 8.96], [4.172, 4.135, 7.689], [5.271, 9.449, 0.026], [0.485, 6.146, 9.002], [2.605, 2.243, 5.345], [7.603, 0.676, 2.638], [2.054, 4.823, 2.125]]}}, "structure_relaxed_by_dft": {"cubic_cell_side_angstrom": 10.291, "positions_angstrom": {"N": [[0.464, 2.08, 6.435], [5.487, 1.228, 1.047], [0.809, 8.903, 5.119], [3.742, 1.539, 3.385], [8.251, 6.533, 5.178], [6.58, 6.949, 0.312], [1.91, 7.766, 9.922], [3.556, 7.312, 4.844]], "O": [[8.769, 8.618, 6.846], [6.063, 7.051, 3.499], [3.85, 4.928, 3.488], [7.037, 6.905, 7.788], [0.46, 6.871, 6.855], [9.065, 0.597, 4.927], [7.956, 1.436, 0.018], [3.663, 3.246, 1.158], [2.11, 8.69, 2.834], [4.967, 9.324, 3.597], [6.537, 9.794, 8.731], [9.117, 2.319, 2.598], [4.551, 7.509, 9.063], [8.159, 1.246, 7.245], [3.607, 6.129, 0.952], [6.986, 3.643, 0.407], [4.01, 0.303, 5.742], [7.417, 4.986, 3.071], [1.012, 1.098, 3.786], [6.197, 8.336, 5.756], [0.705, 9.297, 7.936], [9.588, 9.689, 2.803], [5.119, 5.334, 5.813], [5.478, 5.126, 9.087], [8.486, 7.239, 2.357], [8.472, 3.23, 5.468], [4.838, 2.726, 6.169], [1.193, 6.436, 3.813], [0.181, 2.304, 9.284], [1.07, 2.676, 1.546], [7.236, 9.3, 1.276], [2.598, 4.663, 5.825], [6.279, 1.052, 4.517], [5.629, 2.253, 8.796], [0.762, 10.117, 0.088], [3.107, 10.173, 9.31], [0.133, 4.401, 7.725], [2.396, 2.766, 8.137], [2.655, 5.537, 8.814], [9.12, 8.022, 10.199], [0.903, 3.669, 3.856], [5.781, 3.164, 2.751], [0.259, 5.218, 0.686]], "Si": [[4.71, 0.505, 4.283], [6.444, 2.165, 10.208], [0.4, 2.394, 2.994], [1.716, 9.312, 9.308], [7.637, 6.478, 3.604], [9.112, 1.843, 6.055], [0.137, 8.42, 6.62], [6.027, 6.616, 9.049], [0.756, 2.894, 7.869], [7.84, 7.823, 0.931], [5.14, 7.979, 4.501], [3.245, 6.706, 9.769], [4.593, 2.244, 2.124], [7.541, 7.535, 6.35], [0.026, 10.123, 4.18], [3.721, 5.548, 4.989], [1.997, 7.838, 4.188]], "Y": [[9.221, 3.359, 0.576], [5.597, 5.072, 1.515], [6.374, 3.679, 4.762], [5.862, 0.878, 7.047], [0.049, 5.056, 5.492], [0.47, 8.256, 1.559], [2.27, 1.79, 10.194], [8.719, 10.17, 8.962], [4.192, 4.143, 7.702], [5.29, 9.399, 0.064], [0.482, 6.147, 9.006], [2.644, 2.219, 5.37], [7.588, 0.687, 2.653], [2.087, 4.803, 2.12]]}}, "run_times": ["a learned potential's quench at 7 K/ps in LAMMPS, 4 melts to a run, 4 runs (397 to 400 atoms): 4,588 to 5,356 s each on 4 vCPUs (AMD EPYC).", "a learned potential's quench of 6 small cells in LAMMPS (82 atoms): 295 s on 4 vCPUs (AMD EPYC).", "r²SCAN relaxation, 6 runs (77 to 82 atoms): 20 to 234 s each on 16 vCPUs (AMD EPYC, Intel Xeon).", "r²SCAN single point, 6 runs (77 to 82 atoms): 6 to 10 s each on 16 vCPUs (AMD EPYC).", "HSE06 single point, 6 runs (77 to 82 atoms): 14 to 24 s each on 16 vCPUs (AMD EPYC, Intel Xeon)."]}